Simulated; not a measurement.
{"reaction": "OsO4 + HBr → OsO3(OH)Br", "what": "Addition in the gas: the H–Br bond of HBr adds across Os=O, with Br going to Os.", "about": "One reaction of two uncharged molecules in the gas. The first is a precursor for atomic layer or chemical vapour deposition, a fragment of one or the product of its earlier exchanges, and the other a co-reactant, etchant, by-product or radical that it may meet. Such reactions run where doses overlap, and are only analogues of those on a surface. The reaction was listed by rule, so the same pair may react faster in another way, and its molecules may never have been made. Each is taken as a monomer, though some, such as BH3 and many of Al's, dimerise. Formulas show which atoms are joined, and no multiple bonds.", "method": {"program": "PySCF 2.15.1, in Gaussian basis sets with density fitting. Elements beyond Kr have scalar-relativistic core potentials, and lighter ones no relativity.", "search": "The learned potential OrbMol-v2 searched each molecule's shapes, conformers and spins. It sought the path from random guesses with the bonds half made, and by drawing the free molecules together, and followed each saddle down on both sides. Isomers of one complex are taken to interconvert freely.", "structures": "The lowest few forms of each molecule and the lowest path's saddles were relaxed in ωB97X-D3(BJ), in def2-TZVP with def2-SVP on C and H. So were that path's intermediates, and the reactants' complex and the deepest one where the potential binds them by over 34 kJ/mol, in one whole spin. That functional also gave the harmonic vibrations (by finite differences), the dipoles, the Mayer bond orders and the Hirshfeld charges, whose free atoms are spherical, spin-restricted Hartree–Fock ones.", "energies": "Single points on those structures in def2-TZVPD, with no counterpoise correction. ωB97M-V is the main method, and each molecule has the spin that is lowest in it. Open shells are unrestricted, and so is a singlet saddle, pair's complex or molecule with a partly filled d shell, where ωB97X-D3(BJ) finds that lower. Those states were tested for stability only in that functional, from which the others start. The d⁰ molecules of Cr, Ru and Os were tested too, unless a doubt says otherwise, but are taken as open shells only where all four functionals prefer that by 8 kJ/mol or more, since exact exchange favours it. Other singlet molecules are restricted and untested. r²SCAN has no exact exchange, and usually puts barriers too low. Spin–orbit coupling is left out, but for the levels of free O, OH and halogen atoms, which are from separate first-order PBE0 runs in our DFT code.", "CCSD(T)": "On restricted Hartree–Fock orbitals with a frozen core, in def2-TZVPP, plus MP2's change on going to def2-QZVPP. It isn't extrapolated to a complete basis. Transition metals' outer s and p shells, and the d shells of Ga to Br and In to I, are correlated in these valence bases with no counterpoise correction, which overbinds their saddles and complexes (by up to 26 kJ/mol, or 39%, in a few tests in MP2).", "thermal_terms": "Ideal gases at 1 bar, of rigid rotors with unscaled harmonic vibrations, each in one conformer. The entropy of modes under about 100 cm⁻¹ is damped by Grimme's formula. All the methods share these terms.", "rates": "Transition-state theory from the free reactants over each saddle, with Eckart's tunnelling. That is in series with their meeting, as hard spheres 5 Å across, and with the products' parting, by detailed balance with such a meeting (or for a single product, with its falling apart at kT/h). They're forward rates, in the limit of high pressure, with any complex in a steady state. An error of 10 kJ/mol changes one eightfold at 300 °C. The shared entropies' error can be tenfold too, and isn't in the spread."}, "known_errors": ["Against measurements on small molecules, ωB97M-V missed three of our five marks. Its reaction enthalpies are off by 7 kJ/mol on average (8%) in 27 cases with no transition metal, which passed, and by 20 (24%) in 14 with one, which missed. Its 16 rates of abstraction are off threefold on average, which passed. Its 12 other rates are off twentyfold, and their changes between like cases by 106%, which missed. The worst are its only two of transition metals: Ti(NMe2)4 with NH3 is ten million times too slow, for no known reason, and Fe(CO)4 with H2, which changes spin, 20,000 times too fast. Its 20 activation energies are off by 7 kJ/mol (42%), which missed. In that order CCSD(T), which lacks that Ti case, is off by 6%, 16%, elevenfold, eightfold and 21%. Four more cases have no calculated rate. Nearly all the rates are of silanes and germanes, and none is of Mo, W, Ru, Rh or Ir, nor of an exchange between centres, a silylation, an addition to an oxo or a transfer of O.", "In 47 random cases with a rate, most of them small, a separate search from other random starts gave one over ten times higher in 1 (2%), by 300,000 times, and over ten times lower in 2.", "DFT refines only the potential's lowest saddle for a stage, unless that fails. "], "molecules": {"OsO4": {"spin": "singlet", "charges_e": ["Os +0.97"], "dipole_D": 0.0, "symmetry_number": 12}, "HBr": {"spin": "singlet", "reacting_bonds": ["H–Br 1.42 Å, order 0.99"], "dipole_D": 0.95, "symmetry_number": 1}, "OsO3(OH)Br": {"search": "This form is from a further search, which started from a minimum that was met in seeking a path to it. It's 7 kJ/mol under the first search's in ωB97M-V, from which the path was sought.", "spin": "singlet", "reacting_bonds": ["Os–Br 2.57 Å, order 0.78", "H–O 0.97 Å, order 0.94"], "charges_e": ["Os +0.89"], "dipole_D": 0.49, "symmetry_number": 1}}, "the_parted_bond_in_the_product": "H–Br 2.32 Å, order 0.05", "reaction_enthalpy_at_298_K_kJ_mol": {"ωB97M-V": 52.0, "PW6B95-D3(BJ)": 46.2, "PBE0-D3(BJ)": 42.7, "r²SCAN-D4": 40.5, "CCSD(T)": 41.6, "range": "11.5 kJ/mol, 26% of their mean size", "signs": "agree"}, "of_which_zero_point_kJ_mol": 16.7, "reaction_entropy_at_298_K_J_mol_K": -125.4, "ωB97M-V_reaction_free_energy_at_1_bar_kJ_mol": {"100 °C": 99.0, "200 °C": 111.9, "300 °C": 124.7, "400 °C": 137.4}, "paths": [{"whole_spin": "singlet", "tries": 192, "path": "The lowest found. A lower one may exist.", "stages": [{"saddle_between": "the reactants' complex and the product, by descents in DFT", "imaginary_mode_cm-1": "1101i", "enthalpy_over_the_free_reactants_at_298_K_kJ_mol": {"ωB97M-V": 86.2, "PW6B95-D3(BJ)": 79.3, "PBE0-D3(BJ)": 69.6, "r²SCAN-D4": 60.5, "CCSD(T)": 80.9, "range": "25.7 kJ/mol, 34% of their mean size", "signs": "agree"}, "of_which_zero_point_kJ_mol": 0.3, "entropy_at_298_K_J_mol_K": -128.3, "parting": ["H–Br 1.73 Å, order 0.49"], "forming": ["Os–Br 2.94 Å, order 0.43", "H–O 1.18 Å, order 0.48"], "charge_on_the_first_reactants_atoms_e": 0.14, "structure_Å": "Os 0.00 0.00 0.00; O 0.10 1.67 0.15; O 1.43 -0.47 -0.73; O -0.20 -0.48 1.70; O -1.32 -0.27 -0.99; Br -0.24 -2.90 0.37; H -0.26 -1.65 1.56"}]}], "rates": {"°C": [100, 200, 300, 400], "log10_rate_constant_cm3_per_molecule_and_s": {"ωB97M-V": [-24.8, -22.2, -20.5, -19.2], "PW6B95-D3(BJ)": [-23.9, -21.5, -19.9, -18.7], "PBE0-D3(BJ)": [-22.5, -20.4, -19.0, -18.0], "r²SCAN-D4": [-21.2, -19.4, -18.2, -17.3], "CCSD(T)": [-24.1, -21.7, -20.0, -18.8], "range": [3.6, 2.8, 2.3, 1.9]}, "ωB97M-V_log10_chance_per_collision": [-15.3, -12.7, -11.0, -9.8], "ωB97M-V_limited_at_300_°C_by": "a saddle", "ωB97M-V_tunnelling_factor_at_the_highest_saddle": [2.3, 1.7, 1.4, 1.3]}, "doubts": ["A single product has to lose its energy in collisions, so at a reactor's low pressure the rate can be far lower, or the product may fall apart in another way."], "run_times": ["search over shapes, conformers and spins, with the learned potential OrbMol-v2, 3 runs (2 to 7 atoms): 14 to 17 s each on 4 vCPUs (AMD EPYC, Intel Xeon).", "ωB97X-D3(BJ) relaxations and vibrations, and single points in four functionals, in PySCF, 4 runs (5 to 7 atoms): 267 to 4,981 s each on 8 vCPUs (AMD EPYC, Intel Xeon).", "ωB97X-D3(BJ) relaxations and vibrations, and single points in four functionals, in PySCF (2 atoms): 10 s on 4 vCPUs (AMD EPYC).", "search for a reaction's path, with the learned potential OrbMol-v2, 2 runs (7 atoms): 90 to 206 s each on 16 vCPUs (Intel Xeon).", "ωB97X-D3(BJ) saddle search and vibrations, and single points in four functionals, in PySCF (7 atoms): 883 s on 8 vCPUs (AMD EPYC).", "CCSD(T) in a triple-zeta basis, and MP2 in that and a quadruple-zeta one, in PySCF, 2 runs (7 atoms): 690 to 865 s each on 16 vCPUs (AMD EPYC).", "CCSD(T) in a triple-zeta basis, and MP2 in that and a quadruple-zeta one, in PySCF (5 atoms): 226 s on 8 vCPUs (Intel Xeon).", "CCSD(T) in a triple-zeta basis, and MP2 in that and a quadruple-zeta one, in PySCF (2 atoms): 6 s on 4 vCPUs (AMD EPYC)."]}